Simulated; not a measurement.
{"formula": "BaAs2S4", "space_group": "P2_1/c", "property": "band gap", "method": {"name": "HSE06, without phonons or spin–orbit coupling, but for the values that name the coupling", "program": "dft", "known_error": "In our tests on 150 semiconductors to which it gave 1 to 4 eV, HSE06 missed the measured gap by 0.3 eV on average, and was up to about 1 eV too narrow in ionic ones."}, "notes": ["HSE06's band edges were sought on its k-mesh, at points where the ground state's bands lie at or near their edges, and where its own levels pointed to a narrower gap. So a place that symmetry doesn't fix is usually taken from those bands, and is only rough.", "Coordinates of k are in the reciprocal axes of the conventional cell."], "caution": "The crystal's structure or ground state is in some doubt; see the notes after the results.", "structure": {"cell": {"a": 8.817, "b": 8.119, "c": 19.849, "beta": 101.96}, "sites": [["Ba", "4e", 0.0279, 0.055, 0.2989], ["Ba", "4e", 0.4717, 0.5381, 0.1815], ["As", "4e", 0.0315, 0.7028, 0.9772], ["As", "4e", 0.2062, 0.5293, 0.6283], ["As", "4e", 0.3497, 0.1546, 0.4945], ["As", "4e", 0.3682, 0.0057, 0.8801], ["S", "4e", 0.0335, 0.155, 0.1462], ["S", "4e", 0.1253, 0.5021, 0.0734], ["S", "4e", 0.1439, 0.1658, 0.9663], ["S", "4e", 0.2459, 0.677, 0.7274], ["S", "4e", 0.2781, 0.1526, 0.7842], ["S", "4e", 0.2971, 0.5492, 0.9179], ["S", "4e", 0.4284, 0.1359, 0.1523], ["S", "4e", 0.4733, 0.6905, 0.5522]], "relaxed_in": "r²SCAN+rVV10", "starting_structure": "a guess, made by putting other elements into another crystal's structure, and relaxing or resizing it with learned potentials"}, "values": {"band_gap_eV": 2.17, "gap_type": "indirect", "valence_top_at": "zone-boundary point k = (0.5, 0, 0)", "conduction_bottom_at": "near k = (0, 0.4, 0)", "least_direct_gap_eV": 2.26, "least_direct_gap_at": "near k = (0.5, 0.07, 0)", "band_gap_with_spin_orbit_eV": 2.17}, "ground_state": {"method": "r²SCAN+rVV10", "program": "dft", "energy_above_hull_meV_per_atom": 0, "band_gap_eV": 1.61, "magnetic_order": "none"}, "notes_on_the_results": {"notes": ["Spin–orbit coupling doesn't change the gap in r²SCAN on this structure, and so is taken not to change HSE06's.", "The remaining notes are on the crystal's structure and ground state.", "Learned potentials relaxed some other structures of this formula and put them higher, and DFT didn't calculate them, so one may still be lower."]}, "run_times": {"this_property": ["HSE06 single point with band energies (56 atoms, 4 k-points, bands at 10 k-points): 87 s on 32 vCPUs (AMD EPYC).", "r²SCAN single point, 2 runs (56 atoms): 7 s (9 k-points) and 30 s (32 k-points) on 16 vCPUs.", "r²SCAN single point with band energies, 4 runs (56 atoms, 9 k-points): from 26 s (bands at 21 k-points) to 64 s (bands at 55 k-points) on 16 vCPUs (AMD EPYC), summing to 3.0 min.", "r²SCAN+SOC single point with band energies (56 atoms, 9 k-points, with a search for the band edges over many further k-points): 89 s on 16 vCPUs (AMD EPYC).", "Together these used 2.1 vCPU-hours.", "Of these, the runs added for a study of the band edges with spin–orbit coupling (methods run: r²SCAN, r²SCAN+SOC) used 82 vCPU-minutes.", "A calculation may also rest on runs that weren't added for it."]}}